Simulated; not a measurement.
{"material": "amorphous Al₄₆Si₃₄La₂₀ oxide", "family": "silicate, aluminate and oxynitride glasses", "design": {"Al": 46, "Mg": 0, "Sr": 0, "La": 20, "Y": 0, "Sc": 0, "Ta": 0, "Ti": 0, "nitrogen": 0}, "nominal_atomic_percent": {"Al": 17.23, "Si": 12.73, "La": 7.49, "O": 62.55}, "method": "One small cell of this glass, which a learned potential quenched from the melt. r²SCAN in the DFT code relaxed the atoms without spin, in a cell whose volume the potential had set, and HSE06 was run on the result. A gap lies between a cell's highest filled and lowest empty levels at Γ, so tail and defect states count. The formation energy is from the elements' crystals and O₂ and N₂ molecules, with no correction. The quench is many orders of magnitude faster than any real melt's, and the glass has no hydrogen or pores, so a deposited film may be denser or lighter. This composition may crystallise or unmix when it is really melted.", "check_against_measurements": "None of these values has been checked against measurements.", "atoms_in_the_cell": {"Al": 14, "La": 6, "O": 50, "Si": 10}, "shows_crystalline_order": false, "formation_energy_ev_per_atom": -3.185, "r2scan_gap_ev": 4.096, "hse06_gap_ev": 5.524, "relaxation": {"converged": true, "steps": 8, "energy_change_ev": -0.083, "largest_force_left_ev_per_angstrom": 0.019}, "structure_from_the_learned_potential": {"cubic_cell_side_angstrom": 10.302, "positions_angstrom": {"Al": [[3.401, 7.015, 6.274], [4.457, 4.027, 5.593], [1.643, 1.556, 1.641], [5.203, 1.982, 1.151], [2.748, 1.358, 9.184], [1.692, 5.315, 4.648], [8.239, 0.114, 5.954], [6.505, 2.134, 7.063], [5.2, 5.053, 8.13], [5.38, 9.316, 4.842], [9.744, 2.074, 4.071], [1.125, 5.871, 7.699], [4.209, 4.995, 2.754], [6.713, 6.802, 9.77]], "La": [[2.871, 7.216, 10.003], [9.7, 1.368, 9.003], [0.504, 8.079, 3.437], [7.812, 5.643, 3.633], [0.303, 4.822, 1.043], [7.742, 0.142, 2.018]], "O": [[3.666, 10.121, 9.068], [8.195, 3.141, 4.033], [7.486, 7.259, 6.881], [1.651, 2.098, 7.874], [9.342, 9.204, 6.649], [6.153, 1.724, 2.799], [8.377, 7.269, 9.952], [3.932, 4.915, 9.404], [6.846, 2.578, 0.488], [8.194, 1.466, 7.143], [5.826, 3.759, 7.053], [1.65, 10.103, 2.727], [3.754, 8.593, 2.083], [9.987, 6.587, 7.133], [6.688, 9.485, 6.012], [3.905, 10.002, 4.285], [4.824, 8.099, 6.132], [5.741, 4.018, 4.235], [0.541, 7.617, 0.854], [5.281, 6.398, 3.022], [1.414, 4.562, 6.395], [2.195, 6.999, 4.972], [1.224, 5.496, 9.387], [2.414, 7.136, 7.706], [6.164, 9.106, 8.561], [6.307, 1.695, 5.359], [9.008, 7.34, 4.799], [5.706, 0.302, 0.457], [8.063, 4.848, 1.514], [6.102, 8.834, 3.234], [8.725, 8.21, 2.139], [6.705, 4.996, 9.566], [3.24, 4.617, 4.159], [0.625, 2.345, 5.357], [2.053, 3.299, 1.016], [3.528, 1.147, 1.977], [3.097, 5.538, 1.384], [5.695, 7.534, 0.723], [5.604, 6.837, 8.316], [3.316, 2.745, 5.988], [0.132, 2.097, 2.448], [4.226, 5.492, 6.557], [3.919, 2.443, 10.0], [9.059, 3.489, 9.828], [5.632, 1.276, 8.223], [9.161, 9.783, 0.143], [1.383, 0.995, 10.261], [0.395, 5.529, 3.462], [8.839, 0.529, 4.314], [4.67, 3.713, 1.61]], "Si": [[3.285, 10.056, 2.81], [9.319, 8.194, 0.578], [3.485, 3.977, 0.414], [7.615, 3.946, 0.189], [1.774, 2.857, 6.394], [5.299, 0.055, 9.182], [6.612, 2.611, 4.078], [9.015, 7.621, 6.421], [5.239, 7.835, 2.24], [6.155, 8.144, 7.219]]}}, "structure_relaxed_by_dft": {"cubic_cell_side_angstrom": 10.302, "positions_angstrom": {"Al": [[3.396, 7.012, 6.28], [4.462, 4.021, 5.587], [1.647, 1.556, 1.621], [5.193, 1.983, 1.148], [2.744, 1.363, 9.173], [1.685, 5.308, 4.655], [8.248, 0.127, 5.942], [6.553, 2.152, 7.051], [5.212, 5.052, 8.121], [5.367, 9.36, 4.885], [9.754, 2.064, 4.051], [1.094, 5.875, 7.691], [4.151, 4.997, 2.735], [6.736, 6.793, 9.786]], "La": [[2.839, 7.202, 9.979], [9.685, 1.363, 9.023], [0.521, 8.067, 3.45], [7.805, 5.651, 3.627], [0.302, 4.816, 1.061], [7.696, 0.068, 2.022]], "O": [[3.704, 10.16, 9.022], [8.206, 3.135, 4.028], [7.461, 7.253, 6.893], [1.619, 2.102, 7.869], [9.323, 9.204, 6.647], [6.159, 1.724, 2.795], [8.41, 7.247, 9.944], [3.927, 4.909, 9.386], [6.831, 2.577, 0.48], [8.242, 1.486, 7.115], [5.85, 3.767, 7.033], [1.658, 10.107, 2.725], [3.767, 8.613, 2.082], [9.971, 6.599, 7.097], [6.696, 9.495, 6.032], [3.906, 10.044, 4.287], [4.798, 8.136, 6.17], [5.755, 4.001, 4.236], [0.556, 7.628, 0.864], [5.217, 6.396, 3.049], [1.425, 4.563, 6.39], [2.212, 6.988, 4.959], [1.185, 5.522, 9.378], [2.391, 7.123, 7.695], [6.189, 9.125, 8.574], [6.322, 1.677, 5.355], [8.962, 7.348, 4.789], [5.707, 0.295, 0.461], [8.05, 4.847, 1.52], [6.089, 8.807, 3.289], [8.73, 8.145, 2.146], [6.711, 4.991, 9.564], [3.219, 4.583, 4.156], [0.653, 2.352, 5.324], [2.042, 3.297, 0.973], [3.541, 1.155, 1.965], [3.056, 5.531, 1.367], [5.779, 7.53, 0.79], [5.579, 6.853, 8.353], [3.332, 2.743, 6.031], [0.141, 2.116, 2.433], [4.245, 5.499, 6.539], [3.93, 2.44, 9.982], [9.058, 3.484, 9.847], [5.724, 1.321, 8.264], [9.138, 9.764, 0.175], [1.396, 0.955, 10.251], [0.388, 5.535, 3.472], [8.849, 0.513, 4.292], [4.651, 3.722, 1.6]], "Si": [[3.283, 10.078, 2.808], [9.327, 8.172, 0.59], [3.482, 3.966, 0.389], [7.611, 3.939, 0.194], [1.776, 2.855, 6.39], [5.325, 0.088, 9.173], [6.623, 2.601, 4.074], [8.985, 7.629, 6.408], [5.227, 7.831, 2.27], [6.141, 8.154, 7.245]]}}, "run_times": ["a learned potential's quench at 7 K/ps in LAMMPS, 4 melts to a run, 4 runs (398 to 403 atoms): 2,948 to 3,413 s each on 4 vCPUs (AMD EPYC, Intel Xeon).", "a learned potential's quench of 6 small cells in LAMMPS (80 atoms): 190 s on 4 vCPUs (AMD EPYC).", "r²SCAN relaxation, 6 runs (80 to 83 atoms): 24 to 37 s each on 16 vCPUs (AMD EPYC, Intel Xeon).", "r²SCAN single point, 6 runs (80 to 83 atoms): 6 to 16 s each on 16 vCPUs (AMD EPYC, Intel Xeon).", "HSE06 single point, 6 runs (80 to 83 atoms): 28 to 36 s each on 16 vCPUs (Intel Xeon)."]}